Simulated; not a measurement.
{"reaction": "TaBr5 + SiHCl3 → Ta(SiCl3)Br4 + HBr", "what": "Silylation in the gas: the SiCl3 of SiHCl3 takes the place of Br on Ta, and that leaves with its H.", "about": "One reaction of two uncharged molecules in the gas. The first is a precursor for atomic layer or chemical vapour deposition, a fragment of one or the product of its earlier exchanges, and the other a co-reactant, etchant, by-product or radical that it may meet. Such reactions run where doses overlap, and are only analogues of those on a surface. The reaction was listed by rule, so the same pair may react faster in another way, and its molecules may never have been made. Each is taken as a monomer, though some, such as BH3 and many of Al's, dimerise. Formulas show which atoms are joined, and no multiple bonds.", "method": {"program": "PySCF 2.15.1, in Gaussian basis sets with density fitting. Elements beyond Kr have scalar-relativistic core potentials, and lighter ones no relativity.", "search": "The learned potential OrbMol-v2 searched each molecule's shapes, conformers and spins. It sought the path from random guesses with the bonds half made, and by drawing the free molecules together, and followed each saddle down on both sides. Isomers of one complex are taken to interconvert freely.", "structures": "The lowest few forms of each molecule and the lowest path's saddles were relaxed in ωB97X-D3(BJ), in def2-TZVP with def2-SVP on C and H. So were that path's intermediates, and the reactants' complex and the deepest one where the potential binds them by over 34 kJ/mol, in one whole spin. That functional also gave the harmonic vibrations (by finite differences), the dipoles, the Mayer bond orders and the Hirshfeld charges, whose free atoms are spherical, spin-restricted Hartree–Fock ones.", "energies": "Single points on those structures in def2-TZVPD, with no counterpoise correction. ωB97M-V is the main method, and each molecule has the spin that is lowest in it. Open shells are unrestricted, and so is a singlet saddle, pair's complex or molecule with a partly filled d shell, where ωB97X-D3(BJ) finds that lower. Those states were tested for stability only in that functional, from which the others start. The d⁰ molecules of Cr, Ru and Os were tested too, unless a doubt says otherwise, but are taken as open shells only where all four functionals prefer that by 8 kJ/mol or more, since exact exchange favours it. Other singlet molecules are restricted and untested. r²SCAN has no exact exchange, and usually puts barriers too low. Spin–orbit coupling is left out, but for the levels of free O, OH and halogen atoms, which are from separate first-order PBE0 runs in our DFT code.", "thermal_terms": "Ideal gases at 1 bar, of rigid rotors with unscaled harmonic vibrations, each in one conformer. The entropy of modes under about 100 cm⁻¹ is damped by Grimme's formula. All the methods share these terms.", "rates": "Transition-state theory from the free reactants over each saddle, with Eckart's tunnelling. That is in series with their meeting, as hard spheres 5 Å across, and with the products' parting, by detailed balance with such a meeting (or for a single product, with its falling apart at kT/h). They're forward rates, in the limit of high pressure, with any complex in a steady state. An error of 10 kJ/mol changes one eightfold at 300 °C. The shared entropies' error can be tenfold too, and isn't in the spread."}, "known_errors": ["Against measurements on small molecules, ωB97M-V missed three of our five marks. Its reaction enthalpies are off by 7 kJ/mol on average (8%) in 27 cases with no transition metal, which passed, and by 20 (24%) in 14 with one, which missed. Its 16 rates of abstraction are off threefold on average, which passed. Its 12 other rates are off twentyfold, and their changes between like cases by 106%, which missed. The worst are its only two of transition metals: Ti(NMe2)4 with NH3 is ten million times too slow, for no known reason, and Fe(CO)4 with H2, which changes spin, 20,000 times too fast. Its 20 activation energies are off by 7 kJ/mol (42%), which missed. In that order CCSD(T), which lacks that Ti case, is off by 6%, 16%, elevenfold, eightfold and 21%. Four more cases have no calculated rate. Nearly all the rates are of silanes and germanes, and none is of Mo, W, Ru, Rh or Ir, nor of an exchange between centres, a silylation, an addition to an oxo or a transfer of O.", "In 47 random cases with a rate, most of them small, a separate search from other random starts gave one over ten times higher in 1 (2%), by 300,000 times, and over ten times lower in 2.", "DFT refines only the potential's lowest saddle for a stage, unless that fails. "], "molecules": {"TaBr5": {"spin": "singlet", "reacting_bonds": ["Ta–Br 2.46 Å, order 1.15"], "charges_e": ["Ta +0.48"], "dipole_D": 0.01, "symmetry_number": 6}, "SiHCl3": {"spin": "singlet", "reacting_bonds": ["H–Si 1.47 Å, order 0.94"], "dipole_D": 0.83, "symmetry_number": 3}, "Ta(SiCl3)Br4": {"spin": "singlet", "reacting_bonds": ["Ta–Si 2.57 Å, order 0.86"], "charges_e": ["Ta +0.38"], "dipole_D": 0.7, "symmetry_number": 1}, "HBr": {"spin": "singlet", "reacting_bonds": ["H–Br 1.42 Å, order 0.99"], "dipole_D": 0.95, "symmetry_number": 1}}, "reaction_enthalpy_at_298_K_kJ_mol": {"ωB97M-V": 108.8, "PW6B95-D3(BJ)": 104.4, "PBE0-D3(BJ)": 106.2, "r²SCAN-D4": 121.8, "range": "17.4 kJ/mol, 16% of their mean size", "signs": "agree"}, "of_which_zero_point_kJ_mol": -6.7, "reaction_entropy_at_298_K_J_mol_K": -18.7, "ωB97M-V_reaction_free_energy_at_1_bar_kJ_mol": {"100 °C": 116.4, "200 °C": 119.0, "300 °C": 121.6, "400 °C": 124.2}, "paths": [{"whole_spin": "singlet", "tries": 192, "path": "The lowest found. A lower one may exist.", "stages": [{"saddle_between": "the reactants' complex and the products' complex, by descents in DFT", "imaginary_mode_cm-1": "79i", "enthalpy_over_the_free_reactants_at_298_K_kJ_mol": {"ωB97M-V": 139.2, "PW6B95-D3(BJ)": 120.8, "PBE0-D3(BJ)": 118.5, "r²SCAN-D4": 133.6, "range": "20.7 kJ/mol, 16% of their mean size", "signs": "agree"}, "of_which_zero_point_kJ_mol": -4.5, "entropy_at_298_K_J_mol_K": -180.6, "parting": ["Ta–Br 3.10 Å, order 0.38", "H–Si 1.96 Å, order 0.14"], "forming": ["Ta–Si 2.69 Å, order 0.74", "H–Br 1.51 Å, order 0.67"], "other_bonds_between_the_two": ["Ta–Cl 3.01 Å, order 0.24"], "charge_on_the_first_reactants_atoms_e": 0.0, "structure_Å": "Ta 0.00 0.00 0.00; Br -0.69 2.02 1.13; Br 2.12 0.80 -0.90; Br -1.26 1.77 -2.21; Br -2.15 -1.15 -0.03; Br 0.87 -1.01 2.01; Cl 1.02 -2.67 -0.93; Si 0.16 -1.39 -2.30; H -0.62 0.40 -2.15; Cl -1.40 -2.31 -3.21; Cl 1.49 -1.00 -3.79"}]}], "rates": {"°C": [100, 200, 300, 400], "log10_rate_constant_cm3_per_molecule_and_s": {"ωB97M-V": [-35.5, -31.3, -28.5, -26.6], "PW6B95-D3(BJ)": [-32.9, -29.3, -26.9, -25.2], "PBE0-D3(BJ)": [-32.6, -29.0, -26.7, -25.0], "r²SCAN-D4": [-34.7, -30.7, -28.0, -26.2], "range": [2.9, 2.3, 1.8, 1.6]}, "ωB97M-V_log10_chance_per_collision": [-25.8, -21.7, -19.0, -17.0], "ωB97M-V_limited_at_300_°C_by": "a saddle", "ωB97M-V_tunnelling_factor_at_the_highest_saddle": [1.0, 1.0, 1.0, 1.0]}, "notes_on_the_results": {"doubts": ["In the product an atom bridges the metal and a Si (Si–Cl 2.11 Å, order 0.98), which its formula doesn't show."]}, "run_times": ["search over shapes, conformers and spins, with the learned potential OrbMol-v2, 4 runs (2 to 9 atoms): 14 to 31 s each on 4 vCPUs (AMD EPYC).", "ωB97X-D3(BJ) relaxations and vibrations, and single points in four functionals, in PySCF, 2 runs (5 to 6 atoms): 83 to 1,615 s each on 8 vCPUs (AMD EPYC, Intel Xeon).", "ωB97X-D3(BJ) relaxations and vibrations, and single points in four functionals, in PySCF (9 atoms): 3,449 s on 16 vCPUs (Intel Xeon).", "ωB97X-D3(BJ) relaxations and vibrations, and single points in four functionals, in PySCF (2 atoms): 10 s on 4 vCPUs (AMD EPYC).", "search for a reaction's path, with the learned potential OrbMol-v2, 2 runs (11 atoms): 235 to 473 s each on 16 vCPUs (AMD EPYC).", "ωB97X-D3(BJ) saddle search and vibrations, and single points in four functionals, in PySCF (11 atoms): 6,906 s on 32 vCPUs (AMD EPYC)."]}